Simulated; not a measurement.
{"material": "amorphous Ge₃₆Si₁₄Te₅₀", "family": "chalcogenide glasses", "design": {"Ge": 36, "As": 0, "Sb": 0, "Si": 14, "Ga": 0, "chalcogens": {"Te": 100}}, "nominal_atomic_percent": {"Ge": 36, "Si": 14, "Te": 50.0}, "method": "One small cell of this glass, which a learned potential quenched from the melt. r²SCAN-D3 in the DFT code relaxed the atoms without spin, in a cell whose volume the potential had set, and HSE06 was run on the result. A gap lies between a cell's highest filled and lowest empty levels at Γ. The gap without tail states leaves about four orbitals per hundred atoms out of each band. The formation energy is from the elements' crystals, with no correction. The quench is many orders of magnitude faster than any real melt's, and the glass has no hydrogen or pores, so a deposited film may be denser or lighter. This composition may crystallise or unmix when it is really melted. In tests r²SCAN-D3 lowered the potential's resting cells by 20 to 75 meV/atom, so the potential's structures are approximate.", "check_against_measurements": "None of these values has been checked against measurements.", "atoms_in_the_cell": {"Ge": 29, "Si": 11, "Te": 40}, "shows_crystalline_order": false, "formation_energy_ev_per_atom": 0.075, "r2scan_gap_ev": 0.566, "r2scan_gap_without_tail_states_ev": 1.17, "hse06_gap_ev": 0.821, "hse06_gap_without_tail_states_ev": 1.501, "relaxation": {"converged": true, "steps": 31, "energy_change_ev": -2.854, "largest_force_left_ev_per_angstrom": 0.03}, "structure_from_the_learned_potential": {"cubic_cell_side_angstrom": 13.681, "positions_angstrom": {"Ge": [[10.2, 2.67, 6.751], [6.748, 10.965, 13.045], [2.198, 1.12, 5.76], [3.012, 0.603, 9.523], [1.958, 7.812, 3.049], [2.014, 5.873, 5.683], [12.126, 12.513, 8.126], [11.396, 5.591, 11.641], [2.332, 2.793, 1.833], [11.736, 8.115, 4.145], [5.662, 10.391, 5.079], [5.34, 10.052, 7.507], [12.134, 10.124, 11.406], [6.461, 9.47, 11.065], [12.939, 9.645, 5.693], [13.237, 10.569, 9.25], [13.424, 4.389, 10.865], [9.981, 13.611, 8.85], [4.881, 8.604, 0.995], [11.228, 0.265, 12.523], [0.134, 3.639, 2.556], [8.008, 7.166, 3.972], [6.369, 1.828, 7.321], [8.164, 3.838, 9.822], [3.036, 3.357, 13.165], [0.522, 3.352, 8.756], [3.772, 11.32, 3.827], [5.517, 5.919, 7.837], [1.186, 6.466, 11.377]], "Si": [[12.315, 2.899, 0.773], [7.535, 7.244, 11.101], [3.217, 13.641, 3.781], [8.487, 9.223, 2.787], [4.195, 3.176, 3.295], [3.631, 10.539, 1.563], [5.459, 4.848, 2.257], [8.587, 12.328, 10.376], [3.005, 9.331, 7.698], [7.162, 9.179, 0.907], [4.271, 6.896, 2.543]], "Te": [[1.977, 9.787, 5.296], [5.451, 7.634, 4.745], [2.779, 6.856, 8.21], [0.438, 0.708, 8.342], [4.247, 8.381, 12.123], [1.661, 0.254, 1.814], [8.633, 0.355, 6.6], [6.579, 1.604, 9.961], [12.667, 8.402, 7.965], [5.81, 5.43, 10.539], [7.917, 4.236, 7.123], [2.192, 5.793, 0.077], [8.366, 13.027, 12.778], [6.129, 11.778, 9.485], [8.191, 7.107, 13.57], [5.681, 3.765, 0.005], [13.396, 6.316, 2.984], [3.095, 3.36, 9.281], [7.045, 8.136, 7.948], [10.458, 4.448, 0.103], [8.059, 11.08, 4.435], [10.874, 9.45, 2.078], [9.661, 10.046, 10.466], [5.491, 1.017, 3.316], [4.494, 12.219, 13.57], [1.312, 9.661, 1.209], [12.016, 12.068, 5.579], [4.174, 13.467, 7.145], [13.17, 2.372, 4.741], [0.067, 2.255, 12.427], [7.827, 4.744, 3.076], [9.928, 7.018, 5.696], [10.688, 2.418, 9.484], [12.77, 11.844, 13.181], [9.674, 6.501, 9.855], [3.627, 3.572, 5.739], [12.71, 7.762, 12.527], [13.356, 4.646, 6.607], [11.101, 0.857, 1.491], [2.139, 10.744, 9.618]]}}, "structure_relaxed_by_dft": {"cubic_cell_side_angstrom": 13.681, "positions_angstrom": {"Ge": [[9.953, 2.681, 6.941], [6.716, 11.054, 13.324], [2.126, 1.297, 6.004], [3.534, 1.026, 10.059], [2.283, 7.108, 3.098], [1.592, 6.188, 5.453], [12.016, 12.677, 8.164], [11.617, 5.779, 11.699], [2.428, 2.428, 1.718], [11.994, 7.782, 4.094], [5.894, 10.356, 5.178], [5.538, 10.097, 7.623], [12.119, 10.076, 11.205], [6.069, 9.756, 11.334], [12.972, 10.003, 5.275], [13.193, 10.645, 9.084], [13.583, 4.442, 10.95], [9.774, 13.632, 8.933], [4.911, 8.558, 0.936], [11.344, 0.207, 12.464], [0.252, 3.464, 2.425], [7.957, 7.153, 4.008], [6.14, 1.864, 7.391], [7.906, 4.113, 10.026], [3.362, 2.729, 13.029], [0.1, 3.151, 8.796], [3.968, 11.425, 4.133], [5.326, 6.015, 7.921], [2.187, 5.808, 10.736]], "Si": [[12.275, 2.924, 0.753], [7.357, 7.762, 10.707], [3.37, 0.075, 4.212], [8.541, 9.079, 2.74], [4.133, 3.163, 3.243], [3.75, 10.426, 1.93], [5.45, 4.607, 1.97], [8.626, 12.136, 10.428], [3.11, 9.715, 7.816], [7.244, 9.06, 0.821], [4.012, 6.422, 1.478]], "Te": [[2.12, 10.155, 5.505], [5.478, 7.762, 4.675], [2.741, 7.198, 7.9], [0.253, 0.547, 9.03], [3.765, 8.962, 12.226], [1.765, 13.615, 2.22], [8.273, 0.143, 6.806], [6.192, 1.715, 10.109], [12.828, 8.642, 7.559], [5.675, 5.816, 10.64], [7.863, 4.354, 7.299], [2.456, 5.292, 13.45], [8.411, 12.975, 12.772], [6.102, 11.83, 9.656], [8.475, 7.458, 13.04], [5.947, 3.206, 13.654], [13.595, 6.049, 2.294], [2.8, 3.546, 9.116], [7.178, 8.099, 7.992], [10.532, 4.633, 0.107], [8.273, 10.99, 4.371], [10.91, 9.056, 2.006], [9.695, 9.885, 10.03], [5.603, 1.182, 3.683], [4.562, 12.346, 0.472], [1.42, 9.387, 1.887], [11.973, 12.433, 5.601], [3.945, 13.665, 7.489], [12.734, 2.444, 4.592], [13.627, 2.204, 12.396], [7.738, 4.795, 3.006], [9.989, 6.955, 5.599], [10.4, 2.366, 9.637], [12.802, 11.732, 13.049], [9.94, 6.232, 9.782], [3.361, 3.953, 5.527], [13.077, 7.903, 12.269], [12.68, 4.299, 6.642], [11.147, 0.81, 1.426], [2.065, 10.964, 9.753]]}}, "run_times": ["a learned potential's quench at 0.5 K/ps in LAMMPS, 4 melts to a run, 4 runs (400 atoms): 4,768 to 4,791 s each on 4 vCPUs (Intel Xeon).", "a learned potential's quench of 6 small cells in LAMMPS (80 atoms): 169 s on 4 vCPUs (AMD EPYC).", "r²SCAN-D3 relaxation, 6 runs (78 to 80 atoms): 110 to 391 s each on 16 vCPUs (Intel Xeon).", "r²SCAN-D3 single point, 6 runs (78 to 80 atoms): 12 to 37 s each on 16 vCPUs (Intel Xeon).", "HSE06 single point, 6 runs (78 to 80 atoms): 42 to 131 s each on 16 vCPUs (Intel Xeon)."]}